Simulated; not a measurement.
{"property": "segregation of a dopant, solute or vacancy to a planar fault", "host": "Zr", "host_structure": "hcp", "fault": "I2 stacking fault on (0 0 0 1)", "guest": "interstitial H", "series": ["Interstitials at the I2 stacking fault on (0 0 0 1) in hcp Zr"], "definition": "A segregation energy is that of the cell with the guest at a site, less that with it at the reference, 12.2 Å from the fault's middle. A negative one means that the fault binds the guest.", "method": "r²SCAN, with plane waves and PAW, in a fixed periodic cell of 120 sites, in which the faults lie 26 Å apart and the guest 11.2 Å from its images. The learned potential PET-MAD, which knows no charge, relaxed 10 starts, in the empty spheres near the fault and far from it. r²SCAN relaxed every atom from 6 starts, among them the potential's lowest forms, keeping each start's symmetry. The plane waves faded out smoothly about a cutoff of 510 eV, with Gaussian smearing of 0.2 eV, and energies are taken to zero width. It was relaxed on 3×3×1 k-points, and its energy is on 6×6×2. The DFT code's search for lower electronic states ran on each final structure, on the coarser mesh, and included magnetic ones. PBEsol and RPBE repeated the main sites as single points on r²SCAN's structures, at 480 and 480 eV. The structures were scaled by 0.986 for PBEsol and 1.007 for RPBE, which brings the pure host to that functional's own volume. There is no spin–orbit coupling, and no vibration or temperature. Neighbours are listed out to 3.89 Å, or to 1.22 times the nearest one's distance if that is more.", "known_errors": "These segregation energies haven't been checked against measurements. Wider or longer cells, or denser k-meshes, moved the energies of ten substitutional solutes in nonmagnetic elemental metals by 0.005 eV (5%) on average, and at most by 0.02. Larger cells weren't tried in compounds. A search with three times the starts and no symmetry changed one of 13 cases drawn at random, none of them an interstitial, by over 0.01 eV. That was Ni in TiN, by 0.06, which can leave its site in several directions. A metal's expansion is an estimate, corrected by the finer mesh's stress and a guessed stiffness, and can differ by 0.05 Å from its relaxed structure's.", "segregation_energy_on_the_lowest_site_found_in_the_fault's_own_layers_eV": {"r2SCAN": -0.211, "PBEsol": -0.141, "RPBE": -0.173}, "agreement": "The methods agree on the sign. They span 0.07, or 40% of their mean size.", "sites": [{"height_ang": 0.0, "segregation_energy_eV": {"r2SCAN": -0.203}, "r2SCAN": {"neighbours_ang": "2 Zr at 2.290, 4 Zr at 2.298", "segregation_on_the_coarser_mesh_eV": -0.198}}, {"height_ang": -0.67, "segregation_energy_eV": {"r2SCAN": -0.211, "PBEsol": -0.141, "RPBE": -0.173}, "r2SCAN": {"neighbours_ang": "1 Zr at 2.030, 3 Zr at 2.037, 3 Zr at 3.730, 2 Zr at 3.788, 3 Zr at 3.796, 2 Zr at 3.799, 2 Zr at 3.808", "segregation_on_the_coarser_mesh_eV": -0.216}}, {"height_ang": -1.92, "segregation_energy_eV": {"r2SCAN": -0.193}, "r2SCAN": {"neighbours_ang": "2 Zr at 2.031, 2 Zr at 2.035, 1 Zr at 3.725, 2 Zr at 3.735, 3 Zr at 3.796, 6 Zr at 3.802", "segregation_on_the_coarser_mesh_eV": -0.194}}, {"height_ang": -4.48, "segregation_energy_eV": {"r2SCAN": -0.07}, "r2SCAN": {"neighbours_ang": "3 Zr at 2.019, 1 Zr at 2.053, 1 Zr at 3.245, 3 Zr at 3.788, 4 Zr at 3.813, 2 Zr at 3.819", "segregation_on_the_coarser_mesh_eV": -0.064}}, {"height_ang": -12.21, "role": "the reference", "stands_at_eV": 0.0, "r2SCAN": {"neighbours_ang": "3 Zr at 2.016, 1 Zr at 2.056, 1 Zr at 3.221, 3 Zr at 3.791, 6 Zr at 3.815"}}, {"height_ang": -12.91, "segregation_energy_eV": {"r2SCAN": 0.073}, "r2SCAN": {"neighbours_ang": "6 Zr at 2.299", "segregation_on_the_coarser_mesh_eV": 0.066}}], "relaxation_volume_at_the_reference_from_the_cell's_pressure_r2SCAN_ang3": 3.6, "clean_fault_r2SCAN": {"energy_mJ_per_m2": 286, "expansion_along_the_normal_ang": 0.04, "volume_for_each_site_ang3": 23.54}, "perfect_crystal_r2SCAN": {"space_group": "P6_3/mmc (194)", "unstrained_cell_to_which_the_indices_refer": {"a_ang": 3.245, "b_ang": 3.245, "c_ang": 5.155, "alpha": 90.0, "beta": 90.0, "gamma": 120.0}, "bulk_modulus_at_fixed_shape_and_sites_GPa": 95}, "structures_r2SCAN": {"about": "The atoms are those nearest the guest, in Å from it, with z along the fault's normal.", "cell_ang": [[9.734, -5.62, 0.0], [0.0, 11.24, 0.0], [-1.622, -0.937, 25.819]], "at_a_height_of_-0.67_ang": ["H 0.000 0.000 0.000", "Zr 0.013 0.008 2.030", "Zr -0.001 1.930 -0.650", "Zr 1.671 -0.966 -0.650", "Zr -1.672 -0.966 -0.650", "Zr 1.623 0.937 -3.225", "Zr -0.001 -1.876 -3.224", "Zr -1.625 0.937 -3.224", "Zr -1.616 -2.806 1.966", "Zr -3.238 0.004 1.966", "Zr 3.239 1.870 -0.637", "Zr -0.001 -3.743 -0.637", "Zr -3.242 1.871 -0.637", "Zr 1.640 -2.806 1.966", "Zr -1.610 2.823 1.966", "Zr 1.634 2.823 1.966", "Zr 3.261 0.004 1.966", "Zr 0.012 -1.879 4.563", "Zr -1.622 0.950 4.563", "Zr 1.646 0.950 4.564", "Zr 3.256 -1.882 -3.221", "Zr -0.001 3.761 -3.221", "Zr -3.259 -1.881 -3.221", "Zr 4.878 -0.949 -0.631", "Zr 1.617 4.699 -0.631", "Zr -1.619 4.700 -0.630", "Zr 3.261 -3.752 -0.630", "Zr -3.231 -1.866 4.553"], "at_the_reference": ["H 0.000 0.000 0.000", "Zr -1.661 0.960 0.618", "Zr 0.001 -1.919 0.618", "Zr 1.662 0.959 0.617", "Zr -0.001 -0.001 -2.056", "Zr -0.002 -0.001 3.221", "Zr -3.243 -1.872 0.587", "Zr 3.244 -1.872 0.587", "Zr 0.000 3.745 0.587", "Zr 1.633 2.809 -1.998", "Zr 3.250 0.010 -1.998", "Zr -1.616 -2.820 -1.997", "Zr 1.616 -2.820 -1.997", "Zr -3.250 0.010 -1.997", "Zr -1.634 2.809 -1.997", "Zr 1.625 2.818 3.171", "Zr 3.253 -0.002 3.171", "Zr 1.627 -2.820 3.172", "Zr -1.628 2.819 3.172", "Zr -1.630 -2.819 3.172", "Zr -3.257 -0.002 3.172", "Zr 0.002 -1.888 -4.584", "Zr -1.634 0.946 -4.584", "Zr 1.638 0.946 -4.584", "Zr -1.625 -4.699 0.585", "Zr -4.882 0.942 0.585", "Zr -3.257 3.758 0.585", "Zr 1.626 -4.699 0.585"]}, "run_times": ["r²SCAN relaxation of the perfect crystal, in the DFT code (2 atoms): 15 s on 8 vCPUs (AMD EPYC).", "r²SCAN relaxation of a fault, with single points of it and of the perfect crystal, in the DFT code (10 atoms): 122 s on 16 vCPUs (AMD EPYC).", "a search of a guest's sites and forms on the learned potential PET-MAD (120 atoms): 28 s on 16 vCPUs (AMD EPYC).", "r²SCAN runs of the wide cell without a guest, in the DFT code, 2 runs (120 atoms): 194 to 317 s each on 16 vCPUs (AMD EPYC 9755).", "r²SCAN relaxation and single point of a guest at one site, in the DFT code, 6 runs (121 atoms): 1,447 to 3,050 s each on 16 vCPUs (AMD EPYC, AMD EPYC 9755, Intel Xeon, Intel Xeon 6975P-C).", "PBEsol search for the perfect crystal's volume, in the DFT code (2 atoms): 27 s on 8 vCPUs (Intel Xeon).", "PBEsol single points on r²SCAN's structures, in the DFT code, 2 runs (121 atoms): 762 to 1,270 s each on 16 vCPUs (Intel Xeon 6975P-C, Intel Xeon Platinum 8488C).", "RPBE search for the perfect crystal's volume, in the DFT code (2 atoms): 25 s on 8 vCPUs (Intel Xeon).", "RPBE single points on r²SCAN's structures, in the DFT code, 2 runs (121 atoms): 853 to 1,055 s each on 16 vCPUs (Intel Xeon 6975P-C)."]}